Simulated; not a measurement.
{"formula": "PtIn7GeO8", "space_group": "F-43m", "property": "plasma frequency and Fermi velocity", "method": {"name": "r²SCAN", "program": "The DFT code and BoltzTraP2 26.3.1", "known_error": "In our tests on 28 metals, its plasma frequencies missed the measured ones by 13% in the median and were mostly too high, most of all in the magnets Fe and FeSn, at 1.7 and 2.6 times the measured."}, "notes": ["BoltzTraP2 interpolated the bands from 35 irreducible k-points. The sums over the Fermi surface are at 300 K, without spin–orbit coupling. The plasma frequency is Drude's, unscreened. All electrons are taken to have one mean free path λ, which isn't calculated. Correlations that make electrons heavier are left out."], "structure": {"cell": {"a": 10.215}, "sites": [["Pt", "4a", 0, 0, 0], ["In", "4c", 0.25, 0.25, 0.25], ["In", "24f", 0.2543, 0, 0], ["Ge", "4d", 0.75, 0.75, 0.75], ["O", "16e", 0.3772, 0.3772, 0.3772], ["O", "16e", 0.65, 0.65, 0.65]], "relaxed_in": "r²SCAN", "starting_structure": "a guess, made by putting other elements into another crystal's structure, and relaxing or resizing it with learned potentials"}, "values": {"plasma_frequency_eV": 1.51, "rms_fermi_velocity_1e5_m_per_s": 2.7, "resistivity_times_mean_free_path_1e-16_ohm_m2": 59.0}, "ground_state": {"method": "r²SCAN", "program": "dft", "energy_above_hull_meV_per_atom": 27, "magnetic_order": "none"}, "notes_on_the_results": {"notes": ["On their own k-mesh, these sums have 0.19 states per eV and atom at the Fermi level.", "The remaining notes are on the crystal's structure and ground state.", "The ground state's Fermi level lies about 1.4 eV above a gap of about 0.7 eV, with 1 electron between them for every 17 atoms."]}, "run_times": {"this_property": ["r²SCAN single point with band energies (17 atoms, 6×6×6 k-mesh, bands at 20 k-points): 28 s on 4 vCPUs (AMD EPYC).", "r²SCAN single point with band energies, 2 runs (17 atoms, 6×6×6 k-mesh): 13 s (bands at 35 k-points) and 44 s (bands at 320 k-points) on 16 vCPUs (AMD EPYC).", "BoltzTraP2, band interpolation and Boltzmann transport, 2 runs (17 atoms, 2 bands): 3 s (20 irreducible k-points) and 3 s (35 irreducible k-points) on 4 vCPUs (Intel Xeon).", "Together these used 17 vCPU-minutes."]}}